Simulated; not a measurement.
{"material": "P6₃/mmc Cr₂AlC(0001) on P6₃mc CdS(0001)A", "family": "metals on semiconductors and insulators", "design": {"substrate": "CdS", "film": "Cr2AlC", "fit": 1}, "method": "One abrupt interface between two stoichiometric slabs in vacuum, at 0 K, with the film strained to the substrate. Indices are on the axes of each space group's standard setting. Each crystal was relaxed beforehand in r²SCAN+rVV10 in VASP. The learned potential PET-MAD ranked its faces and endings, and with D3 chose the arrangement, and but for magnetic metals and some other magnets set the film's thinning and inner displacements and each slab's far face, which DFT holds as they are. r²SCAN+rVV10 in our DFT code (PAW, 480 eV, dipole correction) relaxed up to 6 Å on each side of the interface, and the same atoms of each slab alone, for up to three pairs of endings. The values are those of the pair with the highest work of separation less the cost of its two cuts, which is the potential's less what the bare slabs gain in DFT. Band edges are those of the unstrained bulk crystals in HSE06, plus any spin–orbit shift from r²SCAN in VASP, lined up by the atoms' potentials in each slab's middle, and followed to the interface along any field there.", "check_against_measurements": {"summary": "The barriers were compared with published measurements on 249 pairs, whatever face was measured and with a pair's two barriers related by its measured gap, and were 0.45 eV off for electrons and 0.53 for holes (root mean square), with the largest misses on wide gaps. Their differences between two substrates under one metal beat predicting none, though for electrons only narrowly without the gaps of over 5 eV, but those between two metals on one substrate didn't: they were 0.44 eV off against 0.38, though 70% of those measured at 0.2 eV or more had the right sign. The works were compared with those of 62 pairs, mostly from liquid drops on ceramics or glass and then raised by 28% (the median by which the solid metals' calculated surface energies exceed their liquids' measured surface tensions), and were 0.76 J/m² too high on average, most of all on nitrides, SiC and diamond, and their differences were worse than predicting none (1.04 against 0.54 J/m²). The dipole is unchecked. Where two metals' barriers were calculated to differ by 0.65 eV or more, the measured difference was typically a third of that, so a ranking of metals is the calculation's, and may not hold in real contacts. The 25 electron barriers that were calculated at 0.6 eV or less, with 1.5 eV or more for holes, were 0.5 eV too low on average. About a fifth of the library was added after this comparison: most of its magnets, ordered alloys and semimetals, every crystal of over 24 atoms, and those with Pr, Nd or a noble gas. Eleven electron barriers with those metals, seven of them Cr's, were then 0.77 eV off, or 0.43 without Cr on BN, which was 2.2 eV too low. Three more were stopped unfinished.", "properties": {"electron barrier": {"bar": "missed, with an error in a change of substrate of 0.63 eV, against a bar of 0.40 and 1.31 for predicting no change", "least_change_taken_as_resolved": "0.65 eV"}, "hole barrier": {"bar": "missed, with an error in a change of substrate of 0.80 eV, against a bar of 0.40 and 1.71 for predicting no change", "least_change_taken_as_resolved": "0.8 eV"}}, "failed": {"a barrier's change between two metals on one substrate": "an error of 0.44 eV, against a bar of 0.40 and 0.38 for predicting no change", "work of separation": "an error in a change of 1.04 J/m², against a bar of 0.45 and 0.54 for predicting no change"}}, "known_limit": "Against measurements of liquid metals on crystals with a gap, this method's works of separation did worse than predicting no change. They are those of ideal, clean faces, and can be many times the measured ones, above all on diamond, SiC and nitrides.", "warnings": ["Cr₂AlC is taken to have no magnetic order, and so has no spin here, whether or not r²SCAN would give it a moment.", "Nothing tests how far the two crystals would react in time, or whether this interface could be grown. Other faces, endings or oxygen contents can give very different values."], "caution": "Some of these results are doubtful; see the notes after them.", "substrate": {"formula": "CdS", "space_group": "P6_3mc", "lattice_lengths_A": [4.149, 4.149, 6.761], "face": "(0001)A", "cells_in_the_ending": 4, "outer_planes_before_relaxing": "Cd₃, S₄ at 0.8 Å", "on_the_relaxed_bare_face": "each element's outermost atom lies at a depth of 0.0 Å for Cd and 0.1 Å for S", "hse06_gap_eV": 2.19, "r2scan_rvv10_gap_without_spin_orbit_coupling_eV": 1.59, "spin_orbit_coupling_included": true, "bare_ionisation_energy_eV": 6.09, "bare_electron_affinity_eV": 3.89}, "film": {"formula": "Cr2AlC", "space_group": "P6_3/mmc", "lattice_lengths_A": [2.824, 2.824, 12.603], "face": "(0001)", "cells_in_the_ending": 1, "outer_planes_before_relaxing": "Cr, C at 1.1 Å, Cr at 2.1 Å", "on_the_relaxed_bare_face": "each element's outermost atom lies at a depth of 0.0 Å for Cr, 1.0 Å for C and 4.2 Å for Al", "note": "The lattice lengths are the unstrained crystal's, and the bare levels the strained film's.", "bare_work_function_eV": 4.79}, "fit": "9 cells of Cr₂AlC(0001) on 4 of CdS(0001)A, with [2-1-10] along [11-20], in 59.6 Å² and 128 atoms; the film is strained by −2.1% and −2.1% in the plane and +1.0% along its normal", "values": {"electron_barrier_eV": 0.43, "hole_barrier_eV": 1.76, "work_of_separation_J_per_m2": 2.54, "shortest_distance_across_A": 2.25, "interface_dipole_eV": 0.46}, "standard_errors": {}, "definitions": {"electron_barrier_eV": "The substrate's conduction edge less the Fermi level.", "hole_barrier_eV": "The Fermi level less the substrate's valence edge.", "work_of_separation_J_per_m2": "The energy to part the interface into two relaxed slabs, with the film still strained.", "shortest_distance_across_A": "The shortest distance between an atom of the substrate and one of the film.", "interface_dipole_eV": "How far joining raises the film's levels against the substrate's, from where a common vacuum level puts them."}, "search": ["the learned potential PET-MAD, with D3's dispersion, relaxed 64 placings of 4 pairs of endings, and has a work of separation of 2.40 J/m² for this one", "CdS(0001)A is made neutral by a partly filled outer plane, and ends, before relaxing and in 4 cells of its face, in Cd₃, S₄ at 0.8 Å", "Cr₂AlC ends, before relaxing and in one cell of its face, in Cr, C at 1.1 Å, Cr at 2.1 Å"], "other_endings": ["in the same DFT with CdS ending in S, Cd₄ at 2.5 Å, which ranks 0.46 J/m² behind: electron barrier 1.16 eV, hole barrier 1.03 eV, dipole −0.84 eV and work of separation 2.12 J/m², with a bare ionisation energy of 6.66 eV for CdS and Cr–S nearest across (its joined cell's furthest atom, of S, moved 2.43 Å; less sure, for a field in a slab, a rearranged joined cell and a rearranged bare slab)", "in the same DFT with CdS ending in S, Cd₄ at 2.5 Å and Cr₂AlC ending in Al, Cr at 2.1 Å, which ranks 1.23 J/m² behind: electron barrier 0.35 eV, hole barrier 1.84 eV, dipole −0.36 eV and work of separation 1.31 J/m², with a bare ionisation energy of 6.66 eV for CdS, a bare work function of 4.46 eV for Cr₂AlC and Al–S nearest across (its joined cell's furthest atom, of S, moved 1.34 Å; less sure, for charge in r²SCAN's own bands, a rearranged joined cell and a rearranged bare slab)"], "bonding": "shortest distance across 2.25 Å (Cr–S, the film's atom first); contacts within 1.17 times their covalent radii and 0.7 Å of both atoms' shortest: Cr–S 20.1 per nm² at 2.25–2.31 Å, Cr–Cd 11.7 per nm² at 2.74–2.85 Å", "structure": {"cell_A": [[8.298, 0.0, 0.0], [-4.149, 7.187, 0.0], [0.0, 0.0, 48.0]], "symbols": "Cd S S S S Cd Cd Cd Cd S S S S Cd Cd Cd Cd S S S S Cd Cd Cd Cd S S S S Cd Cd Cd Cd S S S S Cd Cd Cd Cd S S S S Cd Cd Cd Cd S S S S Cd Cd Cd Al Cr C Cr Al Cr C Cr Al Cr C Cr Al Cr C Cr Al Cr C Cr Al Cr C Cr Al Cr C Cr Al Cr C Cr Al Cr C Cr Al Cr C Cr Al Cr C Cr Al Cr C Cr Al Cr C Cr Al Cr C Cr Al Cr C Cr Al Cr C Cr Al Cr C Cr Al Cr C Cr", "substrate_atoms": 56, "positions_from_the_learned_potential_A": [[-0.05, 2.4, 6.81], [6.33, 1.28, 8.1], [4.14, 4.8, 7.76], [1.92, 1.29, 8.11], [-0.01, 4.65, 8.1], [2.18, 5.93, 8.77], [4.12, 2.54, 8.77], [-2.21, 5.95, 8.78], [-0.03, 2.42, 9.51], [2.07, 5.99, 11.39], [4.15, 2.39, 11.38], [-2.07, 5.99, 11.39], [0.0, 2.39, 11.88], [6.22, 1.2, 12.31], [4.15, 4.79, 12.31], [2.07, 1.2, 12.31], [-0.0, 4.79, 12.31], [6.22, 1.2, 14.85], [4.15, 4.79, 14.85], [2.07, 1.2, 14.85], [-0.0, 4.79, 14.85], [2.07, 5.99, 15.69], [4.15, 2.4, 15.69], [-2.07, 5.99, 15.69], [-0.0, 2.4, 15.69], [2.07, 5.99, 18.23], [4.15, 2.4, 18.23], [-2.07, 5.99, 18.23], [-0.0, 2.4, 18.23], [6.22, 1.2, 19.07], [4.15, 4.79, 19.07], [2.07, 1.2, 19.07], [-0.0, 4.79, 19.07], [6.22, 1.2, 21.61], [4.15, 4.79, 21.61], [2.07, 1.2, 21.61], [-0.0, 4.79, 21.61], [2.07, 5.99, 22.45], [4.15, 2.4, 22.45], [-2.07, 5.99, 22.45], [-0.0, 2.4, 22.45], [2.06, 6.16, 24.96], [4.21, 2.34, 25.02], [-2.08, 6.09, 25.01], [-0.08, 2.33, 25.02], [6.21, 1.22, 26.22], [4.06, 4.81, 25.67], [2.07, 1.34, 25.84], [0.08, 4.8, 25.66], [6.16, 2.61, 28.71], [3.52, 7.11, 28.71], [2.01, 1.65, 28.68], [0.5, 7.1, 28.71], [3.56, 4.22, 28.24], [-2.09, 5.43, 27.74], [0.53, 4.19, 28.24], [4.77, 1.66, 41.19], [3.4, 0.86, 39.01], [3.4, 2.45, 37.93], [4.78, 1.65, 36.83], [3.39, 0.86, 34.73], [4.76, 1.65, 32.64], [3.4, 2.44, 31.49], [3.37, 0.85, 30.33], [-0.76, 1.66, 41.19], [6.16, 0.86, 39.01], [6.16, 2.45, 37.93], [-0.75, 1.65, 36.83], [6.16, 0.86, 34.73], [-0.73, 1.66, 32.64], [6.16, 2.41, 31.61], [6.16, 0.86, 30.21], [2.01, 1.66, 41.19], [0.63, 0.86, 39.01], [0.63, 2.45, 37.93], [2.01, 1.65, 36.83], [0.63, 0.86, 34.73], [2.02, 1.66, 32.6], [0.63, 2.45, 31.49], [0.66, 0.86, 30.33], [2.01, 6.45, 41.19], [0.63, 5.65, 39.01], [4.78, 0.06, 37.93], [2.01, 6.45, 36.83], [0.62, 5.65, 34.72], [2.02, 6.45, 32.62], [4.8, 0.1, 31.56], [0.62, 5.75, 30.49], [-3.53, 6.45, 41.19], [3.4, 5.65, 39.01], [7.54, 0.06, 37.93], [-3.52, 6.45, 36.83], [3.4, 5.65, 34.72], [-3.52, 6.47, 32.62], [7.52, 0.1, 31.56], [3.4, 5.75, 30.49], [-0.76, 6.45, 41.19], [-2.14, 5.65, 39.01], [2.01, 0.06, 37.93], [-0.75, 6.45, 36.83], [-2.14, 5.65, 34.72], [-0.75, 6.47, 32.62], [2.01, 0.06, 31.48], [-2.14, 5.63, 30.44], [3.39, 4.05, 41.19], [2.01, 3.25, 39.01], [2.01, 4.85, 37.93], [3.4, 4.05, 36.83], [2.01, 3.25, 34.72], [3.38, 4.04, 32.58], [2.01, 4.85, 31.48], [2.02, 3.18, 30.38], [-2.14, 4.05, 41.19], [4.78, 3.25, 39.01], [4.78, 4.85, 37.93], [-2.14, 4.05, 36.83], [4.77, 3.25, 34.72], [-2.13, 4.05, 32.64], [4.78, 4.86, 31.51], [4.87, 3.22, 30.48], [0.62, 4.05, 41.19], [-0.75, 3.25, 39.01], [-0.75, 4.85, 37.93], [0.63, 4.05, 36.83], [-0.75, 3.25, 34.72], [0.65, 4.04, 32.58], [-0.76, 4.86, 31.51], [-0.84, 3.22, 30.48]], "relaxed_positions_A": [[-0.05, 2.4, 6.81], [6.33, 1.28, 8.1], [4.14, 4.8, 7.76], [1.92, 1.29, 8.11], [-0.01, 4.65, 8.1], [2.18, 5.93, 8.77], [4.12, 2.54, 8.77], [-2.21, 5.95, 8.78], [-0.03, 2.42, 9.51], [2.07, 5.99, 11.39], [4.15, 2.39, 11.38], [-2.07, 5.99, 11.39], [0.0, 2.39, 11.88], [6.22, 1.2, 12.31], [4.15, 4.79, 12.31], [2.07, 1.2, 12.31], [0.0, 4.79, 12.31], [6.22, 1.2, 14.85], [4.15, 4.79, 14.85], [2.07, 1.2, 14.85], [0.0, 4.79, 14.85], [2.07, 5.99, 15.69], [4.15, 2.4, 15.69], [-2.07, 5.99, 15.69], [0.0, 2.4, 15.69], [2.07, 5.99, 18.23], [4.15, 2.4, 18.23], [-2.07, 5.99, 18.23], [0.0, 2.4, 18.23], [6.22, 1.2, 19.07], [4.15, 4.79, 19.07], [2.07, 1.2, 19.07], [0.0, 4.79, 19.07], [6.22, 1.2, 21.61], [4.15, 4.79, 21.61], [2.07, 1.2, 21.61], [0.0, 4.79, 21.61], [2.07, 5.99, 22.45], [4.15, 2.4, 22.45], [-2.07, 5.99, 22.45], [0.0, 2.4, 22.45], [2.05, 6.19, 24.95], [4.13, 2.43, 24.99], [-2.1, 6.18, 24.95], [-0.04, 2.43, 24.99], [6.2, 1.35, 25.97], [4.08, 4.91, 25.76], [2.04, 1.37, 25.93], [0.01, 4.92, 25.76], [6.17, 2.57, 28.79], [3.54, 7.07, 28.81], [2.02, 1.62, 28.79], [0.5, 7.07, 28.81], [3.54, 4.18, 28.29], [-2.11, 5.4, 27.83], [0.52, 4.18, 28.29], [4.78, 1.63, 41.25], [3.4, 0.83, 39.07], [3.4, 2.43, 37.99], [4.79, 1.63, 36.89], [3.4, 0.84, 34.8], [4.76, 1.63, 32.7], [3.42, 2.43, 31.57], [3.37, 0.83, 30.45], [-0.75, 1.63, 41.25], [6.17, 0.83, 39.07], [6.17, 2.43, 37.99], [-0.74, 1.63, 36.89], [6.16, 0.84, 34.8], [-0.73, 1.63, 32.7], [6.17, 2.39, 31.67], [6.17, 0.81, 30.28], [2.02, 1.63, 41.25], [0.64, 0.83, 39.07], [0.64, 2.43, 37.99], [2.02, 1.63, 36.89], [0.64, 0.84, 34.8], [2.02, 1.64, 32.7], [0.62, 2.43, 31.57], [0.67, 0.83, 30.45], [2.02, 6.42, 41.25], [0.64, 5.62, 39.07], [4.79, 0.03, 37.99], [2.02, 6.42, 36.89], [0.63, 5.62, 34.8], [2.02, 6.42, 32.72], [4.82, 0.06, 31.64], [0.63, 5.7, 30.59], [-3.52, 6.42, 41.25], [3.4, 5.62, 39.07], [7.55, 0.03, 37.99], [-3.51, 6.42, 36.89], [3.4, 5.62, 34.8], [-3.52, 6.45, 32.71], [7.53, 0.05, 31.64], [3.42, 5.69, 30.58], [-0.75, 6.42, 41.25], [-2.13, 5.62, 39.07], [2.02, 0.03, 37.99], [-0.74, 6.42, 36.89], [-2.13, 5.63, 34.8], [-0.74, 6.45, 32.71], [2.02, 0.03, 31.58], [-2.13, 5.6, 30.59], [3.4, 4.03, 41.25], [2.02, 3.23, 39.07], [2.02, 4.82, 37.99], [3.4, 4.02, 36.89], [2.02, 3.23, 34.79], [3.39, 4.02, 32.67], [2.02, 4.84, 31.57], [2.02, 3.17, 30.48], [-2.13, 4.03, 41.25], [4.79, 3.23, 39.07], [4.79, 4.82, 37.99], [-2.13, 4.02, 36.89], [4.77, 3.23, 34.8], [-2.13, 4.02, 32.73], [4.79, 4.84, 31.62], [4.87, 3.23, 30.57], [0.63, 4.03, 41.25], [-0.75, 3.23, 39.07], [-0.74, 4.82, 37.99], [0.64, 4.02, 36.89], [-0.74, 3.23, 34.8], [0.65, 4.02, 32.66], [-0.76, 4.84, 31.62], [-0.82, 3.22, 30.57]], "largest_force_eV_per_A": 0.078}, "notes_on_the_results": {"warnings": ["Alone, the slab of CdS carries a field, by which its bare levels were moved 0.22 eV.", "CdS's bare levels, and so the dipole, are those of its partly filled plane, and may be far from a real surface's. So may the line-up, where the crystals hardly bond.", "The joined cell has rearranged, moving an atom of S in CdS by 2.4 Å, and another search could end elsewhere."]}, "run_times": ["structure search with the learned potential PET-MAD and D3 (128 atoms): 238 s on 16 vCPUs (Intel Xeon).", "r²SCAN+rVV10 potentials and edges of a bulk crystal in our DFT code (4 atoms): 5 s on 16 vCPUs (Intel Xeon).", "HSE06 band edges of a bulk crystal in our DFT code (4 atoms): 23 s on 16 vCPUs (Intel Xeon).", "r²SCAN+rVV10 relaxation of a slab in our DFT code, 7 runs (56 to 128 atoms): 23 to 818 s each on 16 vCPUs (AMD EPYC, Intel Xeon).", "r²SCAN+rVV10 single point of a slab in our DFT code, 3 runs (128 atoms): 192 to 319 s each on 60 vCPUs (AMD EPYC).", "r²SCAN+rVV10 single point of a slab in our DFT code, 4 runs (56 to 72 atoms): 83 to 204 s each on 16 vCPUs (AMD EPYC)."]}